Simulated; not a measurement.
{"formula": "CmSb3S6", "space_group": "P2_1/m", "property": "altermagnetism and spin splitting", "method": {"name": "r²SCAN+rVV10", "program": "dft", "known_error": "Its classing of a given order agreed with a second analysis for all 137 antiferromagnets in our tests, so it is as sure as the calculated order and structure."}, "notes": ["The values leave out spin–orbit coupling.", "The remaining notes are on the crystal's structure and ground state.", "Nearly all the compounds of Cm from which the hull is built are copies of like elements' compounds, so a missing competing phase is likelier than usual.", "Without spin–orbit coupling, a narrow gap in r²SCAN+rVV10 of a compound of Sb, Te, Hg or Tl can be too wide as well as too narrow.", "r²SCAN+rVV10 can choose the wrong magnetic order, or give one to a crystal that really has none."], "structure": {"cell": {"a": 11.282, "b": 3.842, "c": 11.576, "beta": 99.22}, "sites": [["Cm", "2e", 0.1846, 0.25, 0.0242], ["Sb", "2e", 0.3364, 0.25, 0.4117], ["Sb", "2e", 0.58, 0.25, 0.1647], ["Sb", "2e", 0.9773, 0.25, 0.7022], ["S", "2e", 0.1194, 0.25, 0.4438], ["S", "2e", 0.2722, 0.25, 0.7916], ["S", "2e", 0.6236, 0.25, 0.4452], ["S", "2e", 0.6212, 0.25, 0.9627], ["S", "2e", 0.7911, 0.25, 0.7861], ["S", "2e", 0.9585, 0.25, 0.114]], "relaxed_in": "r²SCAN+rVV10", "starting_structure": "a guess, made by putting other elements into another crystal's structure, with its cell estimated from like compounds, by learned potentials and a fit to DFT's volumes"}, "values": {"is_altermagnet": false, "largest_spin_moment_within_a_sphere_μB": 6.73}, "ground_state": {"method": "r²SCAN+rVV10", "program": "dft", "energy_above_hull_meV_per_atom": 3, "magnetic_order": "antiferromagnetic"}, "notes_on_the_results": {"notes": ["In the calculated order, spins are parallel out to 3.84 Å, and opposed in all of the Cm–Cm pairs at 4.54 Å. The real crystal's pattern can be another.", "It isn't an altermagnet, since an inversion takes one spin's atoms to the other's, which makes the two spins' bands the same at every k-point. None of the orders that were searched is one."]}}